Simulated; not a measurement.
{"material": "P4₂/mnm CrO₂(101) on I4₁/a SrAu₂O₄(110)", "family": "metals on semiconductors and insulators", "design": {"substrate": "SrAu2O4", "film": "CrO2", "fit": 1}, "method": "One abrupt interface between two stoichiometric slabs in vacuum, at 0 K, with the film strained to the substrate. Indices are on the axes of each space group's standard setting. Each crystal was relaxed beforehand in r²SCAN+rVV10 in VASP. The learned potential PET-MAD ranked its faces and endings, and with D3 chose the arrangement, and but for magnetic metals and some other magnets set the film's thinning and inner displacements and each slab's far face, which DFT holds as they are. r²SCAN+rVV10 in our DFT code (PAW, 480 eV, dipole correction) relaxed up to 6 Å on each side of the interface, and the same atoms of each slab alone, for up to three pairs of endings. The values are those of the pair with the highest work of separation less the cost of its two cuts, which is the potential's less what the bare slabs gain in DFT. Band edges are those of the unstrained bulk crystals in HSE06, plus any spin–orbit shift from r²SCAN in VASP, lined up by the atoms' potentials in each slab's middle, and followed to the interface along any field there.", "check_against_measurements": {"summary": "The barriers were compared with published measurements on 249 pairs, whatever face was measured and with a pair's two barriers related by its measured gap, and were 0.45 eV off for electrons and 0.53 for holes (root mean square), with the largest misses on wide gaps. Their differences between two substrates under one metal beat predicting none, though for electrons only narrowly without the gaps of over 5 eV, but those between two metals on one substrate didn't: they were 0.44 eV off against 0.38, though 70% of those measured at 0.2 eV or more had the right sign. The works were compared with those of 62 pairs, mostly from liquid drops on ceramics or glass and then raised by 28% (the median by which the solid metals' calculated surface energies exceed their liquids' measured surface tensions), and were 0.76 J/m² too high on average, most of all on nitrides, SiC and diamond, and their differences were worse than predicting none (1.04 against 0.54 J/m²). The dipole is unchecked. Where two metals' barriers were calculated to differ by 0.65 eV or more, the measured difference was typically a third of that, so a ranking of metals is the calculation's, and may not hold in real contacts. The 25 electron barriers that were calculated at 0.6 eV or less, with 1.5 eV or more for holes, were 0.5 eV too low on average. About a fifth of the library was added after this comparison: most of its magnets, ordered alloys and semimetals, every crystal of over 24 atoms, and those with Pr, Nd or a noble gas. Eleven electron barriers with those metals, seven of them Cr's, were then 0.77 eV off, or 0.43 without Cr on BN, which was 2.2 eV too low. Three more were stopped unfinished.", "properties": {"electron barrier": {"bar": "missed, with an error in a change of substrate of 0.63 eV, against a bar of 0.40 and 1.31 for predicting no change", "least_change_taken_as_resolved": "0.65 eV"}, "hole barrier": {"bar": "missed, with an error in a change of substrate of 0.80 eV, against a bar of 0.40 and 1.71 for predicting no change", "least_change_taken_as_resolved": "0.8 eV"}}, "failed": {"a barrier's change between two metals on one substrate": "an error of 0.44 eV, against a bar of 0.40 and 0.38 for predicting no change", "work of separation": "an error in a change of 1.04 J/m², against a bar of 0.45 and 0.54 for predicting no change"}}, "known_limit": "Against measurements of liquid metals on crystals with a gap, this method's works of separation did worse than predicting no change. They are those of ideal, clean faces, and can be many times the measured ones, above all on diamond, SiC and nitrides. Our DFT code often warns that a k-mesh, which is shifted off Γ, lacks the crystal's symmetry. For 107 bulk crystals with that warning, the HSE06 gaps were within 0.1 eV of VASP's. Its effect on the slabs is untested.", "warnings": ["r²SCAN often makes a magnetic metal's moments too large, as it may CrO₂'s.", "Nothing tests how far the two crystals would react in time, or whether this interface could be grown. Other faces, endings or oxygen contents can give very different values."], "caution": "Some of these results are doubtful; see the notes after them.", "substrate": {"formula": "SrAu2O4", "space_group": "I4_1/a", "lattice_lengths_A": [6.176, 6.176, 10.201], "face": "(110)", "cells_in_the_ending": 1, "outer_planes_before_relaxing": "Au, O₂ at 0.7 Å, SrO at 1.2 Å, O at 1.7 Å (the cut goes through a plane of Au₂, and leaves it partly filled, with Au)", "on_the_relaxed_bare_face": "each element's outermost atom lies at a depth of 0.0 Å for Au, 0.1 Å for O and 0.8 Å for Sr", "hse06_gap_eV": 3.13, "r2scan_rvv10_gap_without_spin_orbit_coupling_eV": 1.93, "spin_orbit_coupling_included": true, "bare_ionisation_energy_eV": 6.53, "bare_electron_affinity_eV": 3.41}, "film": {"formula": "CrO2", "space_group": "P4_2/mnm", "lattice_lengths_A": [4.406, 4.406, 2.914], "face": "(101)", "cells_in_the_ending": 1, "outer_planes_before_relaxing": "O₂, Cr₂ at 0.7 Å, O₂ at 1.5 Å, O₂ at 2.4 Å", "on_the_relaxed_bare_face": "each element's outermost atom lies at a depth of 0.0 Å for O and 0.8 Å for Cr", "note": "The lattice lengths are the unstrained crystal's, and the bare levels the strained film's.", "bare_work_function_eV": 5.99}, "fit": "2 cells of CrO₂(101) on 1 of SrAu₂O₄(110), with [11-1] along [1-11], in 44.5 Å² and 123 atoms; the film is strained by −0.9% and −3.5% in the plane and +2.4% along its normal", "values": {"electron_barrier_eV": 1.59, "hole_barrier_eV": 1.54, "work_of_separation_J_per_m2": 1.91, "shortest_distance_across_A": 1.62, "interface_dipole_eV": 1.0}, "standard_errors": {}, "definitions": {"electron_barrier_eV": "The substrate's conduction edge less the Fermi level.", "hole_barrier_eV": "The Fermi level less the substrate's valence edge.", "work_of_separation_J_per_m2": "The energy to part the interface into two relaxed slabs, with the film still strained.", "shortest_distance_across_A": "The shortest distance between an atom of the substrate and one of the film.", "interface_dipole_eV": "How far joining raises the film's levels against the substrate's, from where a common vacuum level puts them."}, "search": ["the learned potential PET-MAD, with D3's dispersion, relaxed 32 placings, and has a work of separation of 2.58 J/m² for this one", "SrAu₂O₄ ends, before relaxing and in one cell of its face, in Au, O₂ at 0.7 Å, SrO at 1.2 Å, O at 1.7 Å (the cut goes through a plane of Au₂, and leaves it partly filled, with Au)", "CrO₂ ends, before relaxing and in one cell of its face, in O₂, Cr₂ at 0.7 Å, O₂ at 1.5 Å, O₂ at 2.4 Å", "the potential has no spin, and was given V in place of Cr", "in the search, magnetic CrO₂ kept its bulk's structure throughout"], "other_endings": [], "bonding": "shortest distance across 1.62 Å (Cr–O, the film's atom first); contacts within 1.17 times their covalent radii and 0.7 Å of both atoms' shortest: Cr–O 4.5 per nm² at 1.62–1.79 Å, O–Au 2.2 per nm² at 1.99 Å, O–Sr 4.5 per nm² at 2.49–2.69 Å", "magnetism": ["bulk CrO₂ is ferromagnetic, with 2.3 µB on Cr and 2.0 µB for each formula unit, which came lowest from 7 collinear starts in VASP's r²SCAN before it was relaxed, by 91 meV for each magnetic atom; longer and non-collinear orders weren't tried, and the real crystal's may differ", "in our DFT code's spheres, which differ from VASP's, its magnetic atoms nearest the interface have 0.9 to 1.6 µB on Cr, against 1.7 µB on Cr at the bare face; inside the slab they have 1.8 µB on Cr", "with spins started as in the bulk, the joined cell has 37.9 µB, and its parts 40.0"], "moments_of_the_structures_atoms_bohr_magnetons": [-0.11, -0.21, 0.04, 0.0, -0.0, 0.27, 0.04, -0.02, 0.01, 0.01, -0.0, 0.0, 0.0, 0.0, 0.0, 0.0, 0.0, 0.0, 0.0, -0.0, 0.0, 0.0, 0.0, 0.0, 0.0, 0.0, 0.0, 0.0, 0.0, 0.0, 0.0, 0.0, 0.0, 0.0, 0.0, 0.0, -0.0, -0.0, -0.0, 0.0, 0.0, 0.0, 0.0, -0.0, 0.0, 0.0, -0.0, 0.0, 0.0, -0.0, 0.01, -0.0, 0.0, -0.0, -0.0, -0.0, 0.0, -0.01, -0.0, -0.0, -0.14, -0.08, -0.03, -0.24, -0.24, 1.86, 1.86, -0.07, -0.07, -0.12, -0.12, 1.81, 1.81, -0.1, -0.1, -0.1, -0.1, 1.78, 1.79, -0.11, -0.09, -0.08, -0.1, 1.8, 1.72, -0.13, -0.08, -0.08, -0.08, 0.91, 1.56, -0.17, -0.05, -0.24, -0.24, 1.86, 1.86, -0.07, -0.07, -0.12, -0.12, 1.81, 1.81, -0.1, -0.11, -0.1, -0.1, 1.79, 1.79, -0.09, -0.1, -0.11, -0.09, 1.77, 1.78, -0.09, -0.12, -0.05, -0.08, 1.37, 1.53, -0.08, -0.06], "structure": {"cell_A": [[6.714, 0.0, 0.0], [-1.034, 6.634, 0.0], [0.0, 0.0, 46.08]], "symbols": "Au O O Sr O O Au Au O O Sr O O Au Au O O Sr O O Au Au O O Sr O O Au Au O O Sr O O Au Au O O Sr O O Au Au O O Sr O O Au Au O O Sr O O Au Au O O Sr O O Au O O Cr Cr O O O O Cr Cr O O O O Cr Cr O O O O Cr Cr O O O O Cr Cr O O O O Cr Cr O O O O Cr Cr O O O O Cr Cr O O O O Cr Cr O O O O Cr Cr O O", "substrate_atoms": 63, "positions_from_the_learned_potential_A": [[0.88, 2.78, 7.11], [2.27, 1.51, 7.43], [5.89, 2.56, 7.85], [5.56, 6.56, 8.26], [4.19, 0.12, 8.49], [4.47, 4.5, 8.91], [2.6, 4.98, 9.22], [3.2, 1.68, 9.18], [0.69, 5.54, 9.7], [2.1, 3.19, 9.95], [6.16, 3.36, 10.26], [-0.01, 0.77, 10.62], [4.2, 1.76, 10.92], [5.03, 0.01, 11.42], [1.67, 0.0, 11.38], [4.81, 4.88, 11.94], [2.31, 5.88, 12.19], [2.83, 3.32, 12.44], [0.24, 3.44, 12.78], [1.61, 1.11, 13.07], [-0.26, 1.66, 13.58], [-0.78, 4.98, 13.58], [4.59, 2.21, 14.09], [4.92, 6.51, 14.38], [3.36, 0.0, 14.67], [2.84, 4.08, 14.97], [0.33, 5.08, 15.25], [1.16, 3.32, 15.76], [4.52, 3.32, 15.76], [1.99, 1.56, 16.27], [6.2, 2.55, 16.56], [0.0, -0.0, 16.85], [4.12, 0.12, 17.15], [4.45, 4.43, 17.44], [2.58, 4.98, 17.95], [3.1, 1.66, 17.95], [0.72, 5.52, 18.45], [2.08, 3.2, 18.74], [-0.52, 3.32, 19.04], [0.0, 0.77, 19.33], [4.21, 1.76, 19.62], [5.04, -0.0, 20.13], [0.64, 6.63, 20.13], [4.83, 4.88, 20.64], [2.32, 5.87, 20.93], [2.86, 3.33, 21.26], [0.26, 3.45, 21.52], [1.59, 1.14, 21.77], [6.45, 1.69, 22.33], [-0.75, 4.99, 22.29], [4.61, 2.31, 22.97], [4.89, 6.52, 23.05], [2.35, 6.61, 23.31], [2.98, 4.22, 23.92], [0.42, 5.08, 23.95], [1.24, 3.31, 24.44], [4.68, 3.38, 24.7], [1.88, 1.41, 24.67], [6.33, 2.44, 25.18], [5.69, 6.48, 25.41], [3.56, 6.51, 26.83], [5.09, 4.35, 26.58], [3.01, 1.75, 26.23], [3.17, 6.21, 38.97], [5.41, 4.9, 38.97], [4.84, 6.51, 38.22], [5.36, 3.19, 38.22], [3.68, 3.5, 37.46], [5.32, 1.49, 37.46], [5.86, 3.9, 36.48], [4.23, 5.91, 36.48], [0.83, 4.2, 35.73], [4.18, 4.2, 35.73], [2.5, 4.51, 34.98], [4.14, 2.5, 34.98], [4.69, 4.91, 33.99], [0.21, 3.6, 33.99], [-0.35, 5.21, 33.24], [3.0, 5.21, 33.24], [5.2, 2.2, 32.49], [2.96, 3.51, 32.49], [3.51, 5.92, 31.5], [5.74, 4.61, 31.5], [5.18, 6.22, 30.75], [5.7, 2.9, 30.75], [4.02, 3.21, 30.0], [1.78, 4.52, 30.0], [-0.51, 3.61, 29.02], [4.56, 5.62, 29.02], [5.04, 0.6, 28.26], [4.52, 3.91, 28.26], [2.84, 4.22, 27.51], [4.48, 2.21, 27.51], [0.33, 2.89, 38.97], [2.57, 1.58, 38.97], [2.0, 3.19, 38.22], [1.49, 6.51, 38.22], [0.84, 0.18, 37.46], [1.44, 4.81, 37.46], [3.02, 0.58, 36.48], [1.39, 2.59, 36.48], [4.7, 0.89, 35.73], [1.34, 0.89, 35.73], [6.38, 1.19, 34.98], [0.26, 5.82, 34.98], [1.85, 1.59, 33.99], [4.08, 0.28, 33.99], [3.52, 1.9, 33.24], [0.16, 1.9, 33.24], [1.32, 5.52, 32.49], [0.12, 0.19, 32.49], [0.67, 2.6, 31.5], [2.9, 1.29, 31.5], [2.34, 2.9, 30.75], [1.82, 6.22, 30.75], [0.14, 6.53, 30.0], [5.66, 1.2, 30.0], [3.36, 0.29, 29.02], [1.72, 2.3, 29.02], [1.16, 3.91, 28.26], [1.68, 0.6, 28.26], [-0.0, 0.9, 27.51], [0.6, 5.53, 27.51]], "relaxed_positions_A": [[0.88, 2.78, 7.11], [2.27, 1.51, 7.43], [5.89, 2.56, 7.85], [5.56, 6.56, 8.26], [4.19, 0.12, 8.49], [4.47, 4.5, 8.91], [2.6, 4.98, 9.22], [3.2, 1.68, 9.18], [0.69, 5.54, 9.7], [2.1, 3.19, 9.95], [6.16, 3.36, 10.26], [-0.01, 0.77, 10.62], [4.2, 1.76, 10.92], [5.03, 0.01, 11.42], [1.67, 0.0, 11.38], [4.81, 4.88, 11.94], [2.31, 5.88, 12.19], [2.83, 3.32, 12.44], [0.24, 3.44, 12.78], [1.61, 1.11, 13.07], [-0.26, 1.66, 13.58], [-0.78, 4.98, 13.58], [4.59, 2.21, 14.09], [4.92, 6.51, 14.38], [3.36, 0.0, 14.67], [2.84, 4.08, 14.97], [0.33, 5.08, 15.25], [1.16, 3.32, 15.76], [4.52, 3.32, 15.76], [1.99, 1.56, 16.27], [6.2, 2.55, 16.56], [0.0, 0.0, 16.85], [4.12, 0.12, 17.15], [4.45, 4.43, 17.44], [2.58, 4.98, 17.95], [3.1, 1.66, 17.95], [0.72, 5.52, 18.45], [2.08, 3.2, 18.74], [-0.52, 3.32, 19.04], [0.0, 0.77, 19.33], [4.21, 1.76, 19.62], [5.04, 0.0, 20.13], [0.64, 6.63, 20.13], [4.83, 4.88, 20.64], [2.32, 5.87, 20.93], [2.85, 3.33, 21.25], [0.24, 3.45, 21.5], [1.59, 1.12, 21.78], [6.45, 1.68, 22.31], [-0.76, 4.99, 22.29], [4.6, 2.27, 22.89], [4.93, 6.53, 23.09], [2.38, 6.62, 23.32], [2.96, 4.2, 23.85], [0.42, 5.11, 23.93], [1.22, 3.33, 24.4], [4.65, 3.34, 24.6], [1.93, 1.47, 24.65], [6.31, 2.43, 25.11], [5.83, 6.55, 25.49], [3.61, 6.5, 26.69], [5.01, 4.34, 26.38], [2.94, 1.79, 26.29], [3.19, 6.25, 38.91], [5.42, 4.94, 38.91], [4.86, 6.56, 38.15], [5.38, 3.24, 38.15], [3.7, 3.54, 37.4], [5.34, 1.54, 37.4], [5.88, 3.94, 36.42], [4.25, 5.95, 36.42], [0.84, 4.25, 35.67], [4.2, 4.25, 35.67], [2.52, 4.55, 34.91], [4.16, 2.55, 34.91], [4.71, 4.95, 33.93], [0.23, 3.64, 33.93], [-0.33, 5.26, 33.18], [3.02, 5.26, 33.18], [5.2, 2.29, 32.42], [2.94, 3.57, 32.44], [3.51, 5.92, 31.48], [5.79, 4.65, 31.45], [5.15, 6.26, 30.73], [5.7, 2.92, 30.67], [4.02, 3.33, 29.97], [1.7, 4.61, 30.02], [-0.5, 3.62, 28.89], [4.6, 5.62, 28.95], [4.97, 0.5, 28.14], [4.51, 3.94, 28.06], [2.72, 4.21, 27.64], [4.32, 2.18, 27.67], [0.35, 2.93, 38.91], [2.58, 1.62, 38.91], [2.02, 3.24, 38.15], [1.51, 6.56, 38.15], [0.86, 0.23, 37.4], [1.46, 4.85, 37.4], [3.04, 0.63, 36.42], [1.41, 2.63, 36.42], [4.72, 0.93, 35.67], [1.36, 0.93, 35.67], [6.39, 1.24, 34.91], [0.28, 5.86, 34.91], [1.87, 1.64, 33.93], [4.1, 0.33, 33.93], [3.54, 1.94, 33.18], [0.18, 1.94, 33.18], [1.32, 5.61, 32.45], [0.08, 0.24, 32.43], [0.68, 2.62, 31.46], [2.96, 1.37, 31.48], [2.38, 2.98, 30.73], [1.83, 6.33, 30.77], [0.12, 6.65, 30.05], [5.58, 1.24, 30.01], [3.37, 0.31, 29.06], [1.73, 2.39, 29.06], [1.18, 4.22, 28.35], [1.56, 0.73, 28.42], [-0.02, 1.04, 27.71], [0.59, 5.7, 27.57]], "largest_force_eV_per_A": 0.09}, "notes_on_the_results": {"warnings": ["The slab of SrAu₂O₄ carries a field, by which its levels are put 0.28 eV lower at the interface than in its middle. The values are less sure for that.", "Alone, the slab of SrAu₂O₄ has states deep in its gap, as a face that isn't fully reconstructed does. Its bare levels, the dipole and the work may therefore be far from a real surface's, and so may the line-up where the crystals hardly bond.", "Of CrO₂'s 20 moments, 1 collapsed in the joined cell. No other order was tried, and the values belong to those states."]}, "run_times": ["structure search with the learned potential PET-MAD and D3 (123 atoms): 262 s on 16 vCPUs (AMD EPYC).", "r²SCAN+rVV10 potentials and edges of a bulk crystal in our DFT code (14 atoms): 7 s on 16 vCPUs (AMD EPYC).", "HSE06 band edges of a bulk crystal in our DFT code (14 atoms): 14 s on 16 vCPUs (AMD EPYC).", "r²SCAN+rVV10 relaxation of a slab in our DFT code, 4 runs (60 to 123 atoms): 347 to 3,814 s each on 16 vCPUs (Intel Xeon).", "r²SCAN+rVV10 single point of a slab in our DFT code (123 atoms): 676 s on 60 vCPUs (Intel Xeon).", "r²SCAN+rVV10 single point of a slab in our DFT code, 2 runs (60 to 63 atoms): 113 to 156 s each on 16 vCPUs (Intel Xeon)."]}